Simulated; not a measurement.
{"formula": "Y2Rh2CuSi3", "space_group": "Amm2", "property": "plasma frequency and Fermi velocity", "method": {"name": "r²SCAN", "program": "The DFT code and BoltzTraP2 26.3.1", "known_error": "In our tests on 28 metals, its plasma frequencies missed the measured ones by 13% in the median and were mostly too high, most of all in the magnets Fe and FeSn, at 1.7 and 2.6 times the measured."}, "notes": ["BoltzTraP2 interpolated the bands from 1734 irreducible k-points. The sums over the Fermi surface are at 300 K, without spin–orbit coupling. The plasma frequency is Drude's, unscreened. All electrons are taken to have one mean free path λ, which isn't calculated. Correlations that make electrons heavier are left out."], "structure": {"cell": {"a": 4.041, "b": 4.026, "c": 16.835}, "sites": [["Y", "2a", 0, 0, 0], ["Y", "2b", 0.5, 0, 0.2058], ["Rh", "2a", 0, 0, 0.3529], ["Rh", "2b", 0.5, 0, 0.8522], ["Cu", "2a", 0, 0, 0.6365], ["Si", "2a", 0, 0, 0.7755], ["Si", "2b", 0.5, 0, 0.4284], ["Si", "2b", 0.5, 0, 0.5709]], "relaxed_in": "r²SCAN", "starting_structure": "a guess, made by putting other elements into another crystal's structure, and relaxing or resizing it with learned potentials"}, "values": {"plasma_frequency_eV": 3.86, "rms_fermi_velocity_1e5_m_per_s": 5.06, "resistivity_times_mean_free_path_1e-16_ohm_m2": 17.9, "lowest_plasma_frequency_eV": 3.32, "highest_plasma_frequency_eV": 4.22, "resistivity_times_mean_free_path_along_best_axis_1e-16_ohm_m2": 16.5, "resistivity_times_mean_free_path_along_worst_axis_1e-16_ohm_m2": 19.6}, "ground_state": {"method": "r²SCAN", "program": "dft", "energy_above_hull_meV_per_atom": 0, "magnetic_order": "none"}, "notes_on_the_results": {"notes": ["The plasma frequency is 4.22 eV along c, 3.97 along a and 3.32 along b, with a root mean square of 3.86. On their own k-mesh, these sums have 0.38 states per eV and atom at the Fermi level.", "The resistivity times λ is 16.5 × 10⁻¹⁶ Ω m² along a, 17.8 along c and 19.6 along b, with a harmonic mean of 17.9."]}, "run_times": {"this_property": ["r²SCAN single point with band energies (8 atoms, 320 k-points, bands at 112 k-points): 30 s on 4 vCPUs (AMD EPYC).", "r²SCAN single point with band energies, 6 runs (8 atoms, 320 k-points): from 18 s (bands at 320 k-points) to 38 s (bands at 1,734 k-points) on 16 vCPUs (AMD EPYC), summing to 2.4 min.", "BoltzTraP2, band interpolation and Boltzmann transport, 4 runs (8 atoms, 4 bands): from 3 s (112 irreducible k-points) to 20 s (1,734 irreducible k-points) on 4 vCPUs (AMD EPYC), summing to 32 s.", "Together these used 42 vCPU-minutes."]}}